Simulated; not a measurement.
{"formula": "CsCe2(PO4)3", "space_group": "R-3c", "property": "orbital make-up of the electronic states", "method": {"name": "r²SCAN, with Löwdin's projections of the states", "program": "our DFT code", "known_error": "In our tests on 61 crystals, our DFT code and VASP agreed within 0.05 eV on a centre and 1 point on a share nine times in ten, but another choice of orbitals often changes a share by 10 to 60% of itself, and typically moves a centre by 0.1 eV, or by 0.3 for an early metal's d and 0.7 for a metal's p."}, "notes": ["Our DFT code projects the states on free atoms' orbitals, made orthogonal by Löwdin's method, and our own script averages over energy, so counts and shares are approximate.", "A shell's centre is the mean energy of the middle 80% of its filled states, over all its element's atoms, and its marks are the means around their 10% and 90% points. Its count includes its share of the bonds, so a formally empty shell has one too.", "What a shell has below the lowest energy that is counted, as in the 2s bands of N, O and F, is left out, so its count can be short.", "Energies are from the valence-band top, and states are counted down to −12 eV, or −17 for Cs 5p. A shell may have gaps between its marks, so its centre is a mean and needn't be a level. Weight in a distant band can pull a mark far out, and the centre too.", "The shares of the highest filled and the lowest empty state are means over any states that are degenerate with them. Those within 0.3 eV can differ, since a flatter band nearby can outweigh that state.", "The rest of the states lies in shells that aren't named, such as most elements' outer s, or in no orbital, as between the atoms. Most metals' empty p shells aren't projected on, so their neighbours' counts and shares take in part of that weight.", "The empty d shell of Cs isn't projected on, so the other atoms' shares take in part of that weight.", "The d shell of Ce is wide enough to take in part of the neighbours' states, so its weight in the filled states can be too high.", "These states are calculated without spin–orbit coupling, which would split Ce 4f and Cs 5p.", "The remaining notes are on the crystal's structure and ground state.", "The gap in r²SCAN is typically 20 to 30% too narrow, by our tests."], "values": {"filled_shells": {"Cs 5p": {"electrons_per_atom": 6.0, "centre_eV": -5.67, "lower_mark_eV": -5.9, "upper_mark_eV": -4.5}, "Ce 5d": {"electrons_per_atom": 1.4, "centre_eV": -3.49, "lower_mark_eV": -6.8, "upper_mark_eV": -0.8}, "Ce 4f": {"electrons_per_atom": 0.8, "centre_eV": -1.56, "lower_mark_eV": -4.4, "upper_mark_eV": -0.3}, "P 3p": {"electrons_per_atom": 1.0, "centre_eV": -4.54, "lower_mark_eV": -5.5, "upper_mark_eV": -2.7}, "O 2p": {"electrons_per_atom": 4.9, "centre_eV": -2.26, "lower_mark_eV": -5.4, "upper_mark_eV": -0.3}}, "shares_within_0.3_eV_of_the_valence_band_top_percent": {"O 2p": 94, "Ce 4f": 3, "Ce 5d": 1, "the rest": 2}, "shares_within_0.3_eV_of_the_conduction_band_bottom_percent": {"Ce 4f": 96, "O 2p": 3}, "shares_of_the_highest_filled_state_percent": {"O 2p": 96, "Ce 4f": 3, "the rest": 1}, "shares_of_the_lowest_empty_state_percent": {"Ce 4f": 100}}, "structure": {"cell": {"a": 9.026, "c": 26.223}, "sites": [["Cs", "6b", 0, 0, 0], ["Ce", "12c", 0, 0, 0.1538], ["P", "18e", 0.2881, 0, 0.25], ["O", "36f", 0.0223, 0.2054, 0.8995], ["O", "36f", 0.059, 0.2219, 0.2047]], "relaxed_in": "r²SCAN", "starting_structure": "a guess, made by putting other elements into another crystal's structure, and relaxing or resizing it with learned potentials"}, "ground_state": {"method": "r²SCAN", "program": "our DFT code", "energy_above_hull_meV_per_atom": 0, "magnetic_order": "none"}, "notes_on_the_results": {"notes": ["The highest energy at which Cs 5p holds most of the states is −5.60 eV, and the next band begins 0.10 eV above that."]}, "run_times": {"this_property": ["Our DFT code, r²SCAN single point with density of states (36 atoms, 4×4×4 k-mesh, 8×8×8 k-mesh for the density of states): 98 s on 16 vCPUs (Intel Xeon)."]}}